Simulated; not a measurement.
{"property": "nucleation of a metal on a surface: a small cluster, flat against heaped", "metal": "Ti", "atoms": 4, "substrate": "monolayer MoSe₂", "series": ["Ti clusters on monolayer MoSe₂, by the number of atoms", "Clusters of 4 atoms on monolayer MoSe₂, by the metal", "Clusters of 4 Ti atoms, by the substrate"], "slab": "It's one free-standing layer. Its cell has 48 atoms.", "method": "Plane-wave PAW DFT, with a dipole correction, a 2×2 k-mesh and 0.03 eV of Gaussian smearing, from which the energies are extrapolated to none. r²SCAN+rVV10 (cutoff 450 eV) chose the structures. PBEsol (420 eV) and rev-vdW-DF2 (420 eV) relaxed those again wherever they give a value, with no wider search. Each of these has its own lattice constant. HSE06+D3(BJ) (420 eV) gives single points on r²SCAN+rVV10's structures. In the DFT code each final energy had a search for lower electronic states with collinear spins, which doesn't try every magnetic order. There is no spin–orbit, zero-point or thermal term, and no vibrations were calculated. The free atom is in each method's lowest state, which needn't be the real atom's.", "search": "The learned potentials PET-MAD-S v1.6.0 and PET-OMat-S v1.0.0 (with D3) and a third one relaxed 450 random, grown and altered starts, and any that split or came within 4.3 Å of its periodic image was dropped. r²SCAN+rVV10 at 450 eV on a 1×1 k-mesh shifted off Γ began to relax 20 of their low structures, and went on with 7, of which 4 had the full settings. A potential also chose some of the relaxations' steps, but every structure here ends on DFT's own forces (at most 0.06 eV/Å, or 0.08 in the other relaxed methods).", "definitions": "A cluster is heaped if an atom sits on top of others, or stands over 1.2 Å above one and clearly further from the slab, so an upright one counts. Any other is called flat, and can be tilted, puckered or even three-dimensional. Either may be a saddle. One under which a bond of the slab has parted counts apart, as reacted. Reactions, alloying and defects weren't searched for. But for their difference, the energies are of the lower of flat and heaped, and a positive binding is a gain.", "known_errors": "This method missed our own marks against measurements. In r²SCAN+rVV10, dimers' binding on metals had a median error of 47% (0.09 eV; always guessing the measured median gives 34%), too strong in 6 of 14, with the right sign in 10 of 11 changes over 0.1 eV. Lone atoms' binding, nearly all on metals, had a median error of 26% (0.53 eV; always guessing the measured median gives 15%), too strong in 21 of 26, with the right sign in 48 of 62 changes over 0.1 eV. Whether the flat cluster of six is the lower gave the observed wetting in 50 of 59 pairs, and wrongly said 'wets' in 9 and 'does not wet' in 0, while guessing that metals alone are wetted gets 50. No nitride, silica or passivated face was among these. A search of twice the effort from another seed, on 25 random pairs of this sort, ended over 0.1 eV lower for 8 of 129 structures and as much higher for 1 (by at most 1.2 eV, or 11% of that one's binding against free atoms). It found 6 forms that the first hadn't, and missed 3. With a denser mesh (and a metal one layer thicker) or a wider sheet, the binding per atom of 12 clusters of four against free atoms moved by at most 0.09 eV (2%). Heaped less flat moved by at most 0.11 eV (10% of its mean size), but for one case whose new search missed the lowest heap, by 2.0 eV.", "doubts": ["Some of these results are doubtful; see the notes after them."], "energies_eV": {"heaped less flat, for the whole cluster (positive if flat is lower)": {"r²SCAN+rVV10": -0.24, "PBEsol": -0.18, "rev-vdW-DF2": -0.4, "HSE06+D3(BJ)": 0.07}, "binding per atom, against lone adatoms": {"r²SCAN+rVV10": 1.02, "HSE06+D3(BJ)": 0.79}, "binding of the last atom, against a lone adatom": {"r²SCAN+rVV10": 1.05}, "energy per atom over the bulk metal": {"r²SCAN+rVV10": 1.88, "PBEsol": 1.93, "rev-vdW-DF2": 1.86}, "binding per atom, against free atoms": {"r²SCAN+rVV10": 2.99, "PBEsol": 3.9, "rev-vdW-DF2": 3.52, "HSE06+D3(BJ)": 2.82}, "binding against two clusters, of 2 and 2 atoms": {"PBEsol": 2.86, "rev-vdW-DF2": 2.91, "HSE06+D3(BJ)": 1.78}}, "agreement_on_the_sign": {"heaped less flat, for the whole cluster (positive if flat is lower)": "the methods disagree", "binding per atom, against lone adatoms": "all 4 methods agree"}, "reacted_over_the_lowest_intact_in_r²SCAN+rVV10_eV": -5.22, "structures_in_r²SCAN+rVV10": {"surface_cell_ang": [[13.22, 0.0], [6.61, 11.44]], "flat": {"shape": "planar", "raised_atoms": 0, "distances_between_neighbours_ang": [2.69, 2.71, 2.71, 3.19, 3.19], "each_atom's_nearest_in_the_slab_ang": ["Se 2.40, Se 2.40", "Se 2.38, Se 2.42, Se 2.72", "Se 2.38, Se 2.42, Se 2.71", "Se 2.43, Se 2.53, Se 2.53"], "heights_over_the_clean_slab's_highest_atom_but_H_ang": [1.61, 1.6, 1.6, 1.6], "largest_move_of_a_slab_atom_but_H_ang": 0.28, "bader_charge_e": 3.21, "atoms'_Hirshfeld_moments_muB": [0.9, -0.1, -0.1, 2.1], "moment_of_the_cell_muB": 4.0, "highest_filled_and_lowest_empty_level_on_the_mesh_from_the_vacuum_eV": [-3.65, -3.32], "binding_within_the_cluster_lifted_off_and_frozen_eV": 5.1, "binding_of_that_frozen_cluster_to_the_slab_eV": 6.62, "distance_to_its_periodic_image_ang": 9.1, "atoms_from_its_middle_ang": ["Ti 2.15 1.24 0.01", "Ti -0.55 1.23 0.00", "Ti 0.79 -1.10 0.00", "Ti -2.39 -1.38 0.00"], "nearest_slab_atoms_ang": ["Se -0.83 -0.48 -1.64", "Se 0.83 2.62 -1.44", "Se 2.68 -0.59 -1.43", "Se -2.47 -3.38 -1.56", "Se -4.16 -0.45 -1.56", "Se 0.85 -3.30 -1.58", "Se -2.43 2.39 -1.58", "Se 4.12 2.38 -1.57", "Mo 2.43 1.40 -3.23", "Mo -2.52 -1.45 -3.30", "Mo 0.89 -1.39 -3.29", "Mo -0.76 1.46 -3.29"]}, "heaped": {"shape": "three-dimensional", "raised_atoms": 1, "distances_between_neighbours_ang": [2.56, 2.56, 2.69, 2.78, 2.8, 2.81], "each_atom's_nearest_in_the_slab_ang": ["Se 2.40, Se 2.41, Se 2.70", "Se 4.06", "Se 2.43, Se 2.43, Se 2.71", "Se 2.43, Se 2.43, Se 2.73"], "heights_over_the_clean_slab's_highest_atom_but_H_ang": [1.62, 3.68, 1.65, 1.65], "largest_move_of_a_slab_atom_but_H_ang": 0.24, "bader_charge_e": 2.39, "atoms'_Hirshfeld_moments_muB": [0.2, 1.6, -0.5, 0.8], "moment_of_the_cell_muB": 2.0, "highest_filled_and_lowest_empty_level_on_the_mesh_from_the_vacuum_eV": [-3.64, -3.3], "binding_within_the_cluster_lifted_off_and_frozen_eV": 6.5, "binding_of_that_frozen_cluster_to_the_slab_eV": 5.47, "distance_to_its_periodic_image_ang": 10.4, "atoms_from_its_middle_ang": ["Ti 1.43 0.81 -0.53", "Ti -0.08 -0.04 1.53", "Ti -1.38 0.82 -0.50", "Ti 0.03 -1.59 -0.50"], "nearest_slab_atoms_ang": ["Se 1.85 -1.04 -2.01", "Se 0.03 2.11 -2.01", "Se -1.78 -1.03 -2.02", "Se 3.31 1.91 -2.13", "Se -3.25 1.90 -2.13", "Se 0.03 -3.78 -2.13", "Mo 1.61 0.93 -3.79", "Mo 0.03 -1.82 -3.79", "Mo -1.55 0.93 -3.79"]}, "reacted": {"shape": "planar", "distances_between_neighbours_ang": [3.21, 3.3, 3.55], "each_atom's_nearest_in_the_slab_ang": ["Se 2.46, Se 2.49, Se 2.50, Se 2.65", "Se 2.51, Mo 2.56, Mo 2.59, Mo 2.81, Se 2.88", "Se 2.44, Se 2.49, Se 2.55, Se 2.59", "Se 2.63, Se 2.64, Se 2.70, Mo 2.85, Mo 2.86, Se 2.89"], "heights_over_the_clean_slab's_highest_atom_but_H_ang": [1.5, -0.03, 1.46, 0.47], "slab_bonds_parted": {"Mo–Se": 6}, "largest_move_of_a_slab_atom_but_H_ang": 3.08, "bader_charge_e": 5.05, "atoms'_Hirshfeld_moments_muB": [1.6, 0.0, 0.3, -0.2], "moment_of_the_cell_muB": 2.0, "highest_filled_and_lowest_empty_level_on_the_mesh_from_the_vacuum_eV": [-4.54, -4.09], "distance_to_its_periodic_image_ang": 7.3, "atoms_from_its_middle_ang": ["Ti 0.72 -3.25 0.65", "Ti -1.11 2.88 -0.88", "Ti -0.83 -0.34 0.61", "Ti 1.22 0.72 -0.38"], "nearest_slab_atoms_ang": ["Se 1.12 -1.11 1.86", "Se 2.35 -2.49 -1.03", "Se -0.32 1.99 1.33", "Se -1.14 -2.47 -0.83", "Se -2.68 0.46 -0.94", "Mo -2.73 2.26 -2.77", "Mo 0.57 2.21 -2.73", "Se 2.16 3.12 -0.95", "Se 0.62 -5.39 -0.90", "Se 3.84 0.37 -0.93", "Mo -1.05 5.03 -2.68", "Mo 2.25 -0.61 -2.68", "Mo -0.92 -0.53 -2.48", "Se -4.26 3.22 -0.99", "Mo 0.61 -3.45 -2.57"]}}, "states_in_HSE06+D3(BJ)": {"flat": {"moment_of_the_cell_muB": 4.0, "highest_filled_and_lowest_empty_level_on_the_mesh_from_the_vacuum_eV": [-3.6, -3.1]}, "heaped": {"moment_of_the_cell_muB": 2.0, "highest_filled_and_lowest_empty_level_on_the_mesh_from_the_vacuum_eV": [-3.71, -3.02]}, "clean slab": {"band_edges_from_the_vacuum_on_a_3x3_mesh_through_Gamma_eV": [-5.72, -3.81]}, "D3's_part_of_heaped_less_flat_which_can_jump_with_coordination_eV": 0.35}, "lone_adatom": {"binding_against_the_free_atom_eV": {"r²SCAN+rVV10": 1.97, "HSE06+D3(BJ)": 2.03}, "in_r²SCAN+rVV10": {"each_atom's_nearest_in_the_slab_ang": ["Se 2.49, Se 2.49, Se 2.54"], "heights_over_the_clean_slab's_highest_atom_but_H_ang": [1.58], "largest_move_of_a_slab_atom_but_H_ang": 0.13, "bader_charge_e": 1.0, "atoms'_Hirshfeld_moments_muB": [2.3], "moment_of_the_cell_muB": 4.0, "highest_filled_and_lowest_empty_level_on_the_mesh_from_the_vacuum_eV": [-3.73, -3.44]}}, "free_atom's_unpaired_electrons": {"r²SCAN+rVV10": 4.0, "PBEsol": 4.0, "rev-vdW-DF2": 3.5, "HSE06+D3(BJ)": 2.0}, "bulk_metal_cohesive_energy_eV": {"r²SCAN+rVV10": 4.87, "PBEsol": 5.82, "rev-vdW-DF2": 5.38}, "clean_slab_in_r²SCAN+rVV10": {"band_edges_from_the_vacuum_on_a_3x3_mesh_through_Gamma_eV": [-5.58, -4.01]}, "other_runs": "Those of the lone adatom, the clean slab and the other references are in this pair's record of two atoms, and each smaller cluster's in its own.", "notes_on_the_results": {"doubts": ["With 3 and 4 Ti a reacted structure lies lower in r²SCAN+rVV10, so the intact ones that the energies use are only metastable.", "The program questioned the state or energy of the heaped cluster in HSE06+D3(BJ) (unconfirmed_state)."]}, "run_times": ["relaxations with a learned potential, and not DFT, 5 runs (52 atoms): 1 to 16 s each on one shared H100.", "search for a cluster's structures on the learned potential PET-MAD-S v1.6.0 (52 atoms): 295 s on 8 vCPUs (AMD EPYC).", "search for a cluster's structures on the learned potential PET-OMat-S v1.0.0 (52 atoms): 215 s on 8 vCPUs (Intel Xeon).", "r²SCAN+rVV10 points of a first look at a cluster, in the DFT code, 10 runs (52 atoms): 148 to 497 s each on 8 vCPUs (AMD EPYC, AMD EPYC 9755, Intel Xeon).", "r²SCAN+rVV10 points of a first look at a cluster (first steps chosen on PET-MAD-S v1.6.0, corrected to them), in the DFT code, 5 runs (52 atoms): 186 to 363 s each on 8 vCPUs (AMD EPYC, AMD EPYC 9755, Intel Xeon).", "r²SCAN+rVV10 points of a first look at a cluster (first steps chosen on PET-OMat-S v1.0.0, corrected to them), in the DFT code, 5 runs (52 atoms): 180 to 319 s each on 8 vCPUs (AMD EPYC, AMD EPYC 9755, Intel Xeon).", "r²SCAN+rVV10 points that relax a cluster (first steps chosen on PET-OMat-S v1.0.0, corrected to them), in the DFT code, 2 runs (52 atoms): 139 to 718 s each on 8 vCPUs (Intel Xeon).", "r²SCAN+rVV10 points that relax a cluster (first steps chosen on PET-MAD-S v1.6.0, corrected to them), in the DFT code, 3 runs (52 atoms): 64 to 372 s each on 8 vCPUs (AMD EPYC, Intel Xeon).", "r²SCAN+rVV10 points that relax a cluster, in the DFT code, 2 runs (52 atoms): 122 to 173 s each on 8 vCPUs (Intel Xeon).", "r²SCAN+rVV10 points that relax a cluster, with the search for lower states (first steps chosen on PET-OMat-S v1.0.0, corrected to them), in the DFT code, 2 runs (52 atoms): 788 to 1,183 s each on 16 vCPUs (AMD EPYC, Intel Xeon).", "r²SCAN+rVV10 points that relax a cluster, with the search for lower states, in the DFT code, 2 runs (52 atoms): 495 to 5,255 s each on 16 vCPUs (AMD EPYC, Intel Xeon).", "PBEsol points that relax a cluster, with the search for lower states (first steps chosen on PET-OMat-S v1.0.0, corrected to them), in the DFT code, 2 runs (52 atoms): 201 to 360 s each on 16 vCPUs (AMD EPYC).", "rev-vdW-DF2 points that relax a cluster, with the search for lower states (first steps chosen on PET-OMat-S v1.0.0, corrected to them), in the DFT code, 2 runs (52 atoms): 224 to 390 s each on 16 vCPUs (AMD EPYC).", "HSE06+D3(BJ) single point of a cluster on its slab, with the search for lower states, in the DFT code, 2 runs (52 atoms): 222 to 315 s each on one H100.", "r²SCAN+rVV10 single points of a cluster lifted off its slab, with the search for lower states, in the DFT code, 2 runs (4 atoms): 477 to 880 s each on 8 vCPUs (AMD EPYC 9755)."]}